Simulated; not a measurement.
{"material": "Pm-3m LaMg(110) on F-43m ZnS(110)", "family": "metals on semiconductors and insulators", "design": {"substrate": "ZnS", "film": "LaMg", "fit": 1}, "method": "One abrupt interface between two stoichiometric slabs in vacuum, at 0 K, with the film strained to the substrate. Indices are on the axes of each space group's standard setting. Each crystal was relaxed beforehand in r²SCAN+rVV10 in VASP. The learned potential PET-MAD ranked its faces and endings, and with D3 chose the arrangement, and but for magnetic metals and some other magnets set the film's thinning and inner displacements and each slab's far face, which DFT holds as they are. r²SCAN+rVV10 in our DFT code (PAW, 480 eV, dipole correction) relaxed up to 6 Å on each side of the interface, and the same atoms of each slab alone, for up to three pairs of endings. The values are those of the pair with the highest work of separation less the cost of its two cuts, which is the potential's less what the bare slabs gain in DFT. Band edges are those of the unstrained bulk crystals in HSE06, plus any spin–orbit shift from r²SCAN in VASP, lined up by the atoms' potentials in each slab's middle, and followed to the interface along any field there.", "check_against_measurements": {"summary": "The barriers were compared with published measurements on 249 pairs, whatever face was measured and with a pair's two barriers related by its measured gap, and were 0.45 eV off for electrons and 0.53 for holes (root mean square), with the largest misses on wide gaps. Their differences between two substrates under one metal beat predicting none, though for electrons only narrowly without the gaps of over 5 eV, but those between two metals on one substrate didn't: they were 0.44 eV off against 0.38, though 70% of those measured at 0.2 eV or more had the right sign. The works were compared with those of 62 pairs, mostly from liquid drops on ceramics or glass and then raised by 28% (the median by which the solid metals' calculated surface energies exceed their liquids' measured surface tensions), and were 0.76 J/m² too high on average, most of all on nitrides, SiC and diamond, and their differences were worse than predicting none (1.04 against 0.54 J/m²). The dipole is unchecked. Where two metals' barriers were calculated to differ by 0.65 eV or more, the measured difference was typically a third of that, so a ranking of metals is the calculation's, and may not hold in real contacts. The 25 electron barriers that were calculated at 0.6 eV or less, with 1.5 eV or more for holes, were 0.5 eV too low on average. About a fifth of the library was added after this comparison: most of its magnets, ordered alloys and semimetals, every crystal of over 24 atoms, and those with Pr, Nd or a noble gas. Eleven electron barriers with those metals, seven of them Cr's, were then 0.77 eV off, or 0.43 without Cr on BN, which was 2.2 eV too low. Three more were stopped unfinished.", "properties": {"electron barrier": {"bar": "missed, with an error in a change of substrate of 0.63 eV, against a bar of 0.40 and 1.31 for predicting no change", "least_change_taken_as_resolved": "0.65 eV"}, "hole barrier": {"bar": "missed, with an error in a change of substrate of 0.80 eV, against a bar of 0.40 and 1.71 for predicting no change", "least_change_taken_as_resolved": "0.8 eV"}}, "failed": {"a barrier's change between two metals on one substrate": "an error of 0.44 eV, against a bar of 0.40 and 0.38 for predicting no change", "work of separation": "an error in a change of 1.04 J/m², against a bar of 0.45 and 0.54 for predicting no change"}}, "known_limit": "Against measurements of liquid metals on crystals with a gap, this method's works of separation did worse than predicting no change. They are those of ideal, clean faces, and can be many times the measured ones, above all on diamond, SiC and nitrides. Our DFT code often warns that a k-mesh, which is shifted off Γ, lacks the crystal's symmetry. For 107 bulk crystals with that warning, the HSE06 gaps were within 0.1 eV of VASP's. Its effect on the slabs is untested.", "warnings": ["Nothing tests how far the two crystals would react in time, or whether this interface could be grown. Other faces, endings or oxygen contents can give very different values."], "substrate": {"formula": "ZnS", "space_group": "F-43m", "lattice_lengths_A": [5.37, 5.37, 5.37], "face": "(110)", "cells_in_the_ending": 1, "outer_planes_before_relaxing": "ZnS, ZnS at 1.9 Å", "on_the_relaxed_bare_face": "each element's outermost atom lies at a depth of 0.0 Å for S and 0.6 Å for Zn", "hse06_gap_eV": 3.4, "r2scan_rvv10_gap_without_spin_orbit_coupling_eV": 2.7, "spin_orbit_coupling_included": true, "bare_ionisation_energy_eV": 6.8, "bare_electron_affinity_eV": 3.39}, "film": {"formula": "LaMg", "space_group": "Pm-3m", "lattice_lengths_A": [3.963, 3.963, 3.963], "face": "(110)", "cells_in_the_ending": 1, "outer_planes_before_relaxing": "LaMg, LaMg at 2.8 Å", "on_the_relaxed_bare_face": "each element's outermost atom lies at a depth of 0.0 Å for La and 0.3 Å for Mg", "note": "The lattice lengths are the unstrained crystal's, and the bare levels the strained film's.", "bare_work_function_eV": 3.21}, "fit": "1 cell of LaMg(110) on 1 of ZnS(110), with [001] along [1-10], in 20.4 Å² and 30 atoms; the film is strained by −4.2% and −4.2% in the plane and +2.6% along its normal", "values": {"electron_barrier_eV": 0.97, "hole_barrier_eV": 2.43, "work_of_separation_J_per_m2": 1.86, "shortest_distance_across_A": 2.86, "interface_dipole_eV": -1.16}, "standard_errors": {}, "definitions": {"electron_barrier_eV": "The substrate's conduction edge less the Fermi level.", "hole_barrier_eV": "The Fermi level less the substrate's valence edge.", "work_of_separation_J_per_m2": "The energy to part the interface into two relaxed slabs, with the film still strained.", "shortest_distance_across_A": "The shortest distance between an atom of the substrate and one of the film.", "interface_dipole_eV": "How far joining raises the film's levels against the substrate's, from where a common vacuum level puts them."}, "search": ["the learned potential PET-MAD, with D3's dispersion, relaxed 32 placings, and has a work of separation of 1.77 J/m² for this one", "ZnS ends, before relaxing and in one cell of its face, in ZnS, ZnS at 1.9 Å", "LaMg ends, before relaxing and in one cell of its face, in LaMg, LaMg at 2.8 Å"], "other_endings": [], "bonding": "shortest distance across 2.86 Å (Mg–S, the film's atom first); contacts within 1.17 times their covalent radii and 0.7 Å of both atoms' shortest: Mg–S 4.9 per nm² at 2.86 Å, Mg–Zn 9.8 per nm² at 2.86 Å, La–S 9.8 per nm² at 2.94 Å, La–Zn 9.8 per nm² at 3.19–3.23 Å", "structure": {"cell_A": [[3.798, 0.0, 0.0], [0.0, 5.37, 0.0], [0.0, 0.0, 44.8]], "symbols": "Zn S Zn S Zn S Zn S Zn S Zn S Zn S Zn S Zn S Zn S La Mg La Mg La Mg La Mg La Mg", "substrate_atoms": 20, "positions_from_the_learned_potential_A": [[1.9, 3.07, 7.57], [3.8, 4.12, 7.0], [0.0, 5.37, 8.94], [1.9, 1.34, 9.05], [1.9, 2.7, 10.95], [0.0, 4.05, 10.9], [3.8, 5.37, 12.82], [1.9, 1.34, 12.82], [1.9, 2.69, 14.72], [3.8, 4.03, 14.72], [0.0, 0.0, 16.62], [1.9, 1.34, 16.62], [1.9, 2.69, 18.52], [0.0, 4.03, 18.52], [3.8, 5.37, 20.41], [1.9, 1.33, 20.42], [1.9, 2.7, 22.26], [0.0, 4.03, 22.34], [0.0, 5.12, 24.41], [1.89, 1.36, 24.18], [3.79, 2.51, 37.8], [1.89, 5.19, 37.54], [3.78, 5.21, 34.82], [1.88, 2.52, 35.02], [3.79, 2.52, 32.04], [1.89, 5.21, 32.04], [3.79, 5.16, 29.34], [1.89, 2.47, 28.95], [3.79, 2.45, 26.11], [1.89, 5.12, 26.59]], "relaxed_positions_A": [[1.9, 3.07, 7.57], [3.8, 4.12, 7.0], [0.0, 5.37, 8.94], [1.9, 1.34, 9.05], [1.9, 2.7, 10.95], [0.0, 4.05, 10.9], [3.8, 5.37, 12.82], [1.9, 1.34, 12.82], [1.9, 2.69, 14.72], [3.8, 4.03, 14.72], [0.0, 0.0, 16.62], [1.9, 1.34, 16.62], [1.9, 2.69, 18.52], [0.0, 4.03, 18.52], [3.8, 5.38, 20.42], [1.9, 1.34, 20.41], [1.9, 2.7, 22.28], [-0.0, 4.04, 22.32], [-0.0, 5.11, 24.4], [1.89, 1.37, 24.19], [3.79, 2.46, 37.85], [1.89, 5.14, 37.59], [3.79, 5.16, 34.88], [1.89, 2.47, 35.07], [3.79, 2.47, 32.09], [1.89, 5.15, 32.09], [3.79, 5.15, 29.36], [1.89, 2.47, 29.07], [3.79, 2.45, 26.16], [1.89, 5.12, 26.54]], "largest_force_eV_per_A": 0.011}, "run_times": ["structure search with the learned potential PET-MAD and D3 (30 atoms): 110 s on 16 vCPUs (AMD EPYC).", "r²SCAN+rVV10 potentials and edges of a bulk crystal in our DFT code (2 atoms): 4 s on 16 vCPUs (AMD EPYC).", "HSE06 band edges of a bulk crystal in our DFT code (2 atoms): 9 s on 16 vCPUs (Intel Xeon).", "r²SCAN+rVV10 relaxation of a slab in our DFT code, 3 runs (10 to 30 atoms): 29 to 49 s each on 16 vCPUs (AMD EPYC).", "r²SCAN+rVV10 single point of a slab in our DFT code, 3 runs (10 to 30 atoms): 14 to 52 s each on 16 vCPUs (AMD EPYC)."]}